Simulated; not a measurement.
{"formula": "Fr2RbCmCl6", "space_group": "Fm-3m", "property": "effective masses", "method": {"name": "r²SCAN+rVV10 without spin–orbit coupling or phonons, as the bare bands' conductivity masses, averaged over each edge's carriers at 300 K", "program": "The DFT code and BoltzTraP2 26.3.1"}, "notes": ["The distance to the next band is the least at one k-point, among the states within 0.1 eV of the edge.", "A density-of-states mass is that of one band with both spins which would hold as many carriers.", "Spin–orbit coupling splits a degenerate valence top, and in our tests on nine cubic crystals made the holes' density-of-states mass 1.8 times lighter.", "The moments are held in their order, which a real crystal may have lost at 300 K. Another order, even of nearly the same energy, can halve or double a heavy mass.", "Values are capped at 50 mₑ. A heavier mass is only rough, and the interpolation's noise can make it far too light.", "In reality an actinide's 5f bands are much changed by spin–orbit coupling and by correlation, which are left out, so the figures for any edge that is made of them are only a rough guide.", "The remaining notes are on the crystal's structure and ground state.", "Nearly all the compounds of Cm and Fr from which the hull is built are copies of like elements' compounds, so a missing competing phase is likelier than usual.", "The gap of a halide in r²SCAN+rVV10 is typically 25 to 35% too narrow, by our tests.", "With spin–orbit coupling a gap in r²SCAN+rVV10 is usually too narrow, so it needn't be nearer the real one than the gap without.", "r²SCAN+rVV10 can choose the wrong magnetic order, or give one to a crystal that really has none."], "caution": "Some of these results are doubtful; see the notes after them.", "structure": {"cell": {"a": 11.461}, "sites": [["Fr", "8c", 0.25, 0.25, 0.25], ["Rb", "4a", 0, 0, 0], ["Cm", "4b", 0.5, 0.5, 0.5], ["Cl", "24e", 0.2661, 0, 0]], "relaxed_in": "r²SCAN+rVV10", "starting_structure": "a guess, made by putting other elements into another crystal's structure, with its cell estimated from like compounds, by learned potentials and a fit to DFT's volumes"}, "values": {"electron_mass_mₑ": "over 50", "electron_density_of_states_mass_mₑ": 17, "effective_density_of_conduction_states_at_300_K_per_cm3": 1.7e+21, "conduction_bottom_at": "Γ", "distance_to_the_next_conduction_band_of_its_spin_eV": 0.15, "distance_to_the_conduction_bottom_of_the_other_spin_eV": 0.51, "hole_mass_mₑ": 4.6, "hole_density_of_states_mass_mₑ": 6.4, "effective_density_of_valence_states_at_300_K_per_cm3": 4.1e+20, "valence_top_at": "Γ", "distance_to_the_next_valence_band_of_its_spin_eV": 0.0, "distance_to_the_valence_top_of_the_other_spin_eV": 0.69}, "ground_state": {"method": "r²SCAN+rVV10", "program": "dft", "energy_above_hull_meV_per_atom": 35, "magnetic_order": "ferromagnetic", "kind_of_order_is_decided_in_this_method": false}, "notes_on_the_results": {"notes": ["Electrons, whose edge lies at Γ: 690 mₑ in all directions. Their density-of-states mass, that of one band with both spins which would hold as many carriers as all their valleys do, is 16.6 mₑ. At the edge's own wavevector, the next band of its spin lies 0.18 eV higher. Among the states within 0.1 eV of the edge, that vertical distance falls to about 0.15 eV. The other spin's edge lies about 0.51 eV higher.", "Three bands of one spin meet at the valence top, to within 5 meV.", "HSE06 puts a band edge in another valley, so the masses may differ from these.", "HSE06 puts the conduction bottom in the other spin, so the electrons' masses may differ from these.", "The remaining notes are on the crystal's structure and ground state.", "The magnetic order is undecided, since the lowest states are too close to rank with confidence. The spins lie 8.1 Å or more apart and hardly couple, so they would be paramagnetic at all but the lowest temperatures.", "The gap depends on the order: in r²SCAN+rVV10 and on the same k-points, another state, with opposed spins and no net moment, has a gap that is 0.06 eV wider."], "on_the_method": {"known_error": "We have no test on magnets or on bands as narrow as its electrons' and holes', whose masses depend strongly on the functional, and whose real carriers often hop as small polarons."}}, "run_times": {"this_property": ["r²SCAN+rVV10 single point with band energies, 5 runs (10 atoms, 128 k-points, spin-polarised): from 13 s (bands at 10 k-points) to 81 s (bands at 320 k-points) on 16 vCPUs, summing to 3.2 min.", "BoltzTraP2, band interpolation and Boltzmann transport (10 atoms, 10 bands, 114 irreducible k-points): 4 s on 4 vCPUs (AMD EPYC).", "Together these used 52 vCPU-minutes."]}}